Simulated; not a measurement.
{"material": "amorphous Si₅₆Mg₂₅Sc₁₉ oxide", "family": "silicate, aluminate and oxynitride glasses", "design": {"Al": 0, "Mg": 25, "Sr": 0, "La": 0, "Y": 0, "Sc": 19, "Ta": 0, "Ti": 0, "nitrogen": 0}, "nominal_atomic_percent": {"Si": 21.09, "Mg": 9.42, "Sc": 7.16, "O": 62.34}, "method": "One small cell of this glass, which a learned potential quenched from the melt. r²SCAN in the DFT code relaxed the atoms without spin, in a cell whose volume the potential had set, and HSE06 was run on the result. A gap lies between a cell's highest filled and lowest empty levels at Γ, so tail and defect states count. The formation energy is from the elements' crystals and O₂ and N₂ molecules, with no correction. The quench is many orders of magnitude faster than any real melt's, and the glass has no hydrogen or pores, so a deposited film may be denser or lighter. This composition may crystallise or unmix when it is really melted.", "check_against_measurements": "None of these values has been checked against measurements.", "atoms_in_the_cell": {"Mg": 7, "O": 50, "Sc": 6, "Si": 17}, "shows_crystalline_order": false, "formation_energy_ev_per_atom": -3.062, "r2scan_gap_ev": 4.757, "hse06_gap_ev": 5.937, "relaxation": {"converged": true, "steps": 7, "energy_change_ev": -0.094, "largest_force_left_ev_per_angstrom": 0.045}, "structure_from_the_learned_potential": {"cubic_cell_side_angstrom": 10.208, "positions_angstrom": {"Mg": [[8.04, 10.104, 9.519], [7.564, 2.914, 8.888], [2.97, 7.335, 7.026], [1.666, 9.469, 9.245], [0.223, 1.959, 0.011], [2.786, 2.653, 9.032], [8.533, 7.439, 7.231]], "O": [[8.497, 6.468, 0.402], [1.799, 8.913, 7.141], [6.082, 9.659, 9.47], [1.773, 4.553, 8.996], [4.867, 4.713, 5.078], [5.743, 6.642, 0.452], [2.861, 1.324, 3.181], [9.929, 4.124, 4.04], [8.966, 8.501, 8.914], [2.041, 9.784, 1.262], [9.147, 0.706, 0.817], [2.563, 5.942, 0.953], [0.928, 9.032, 4.59], [2.629, 5.676, 6.069], [8.516, 1.322, 8.212], [1.245, 1.32, 8.594], [6.062, 8.942, 4.443], [7.408, 8.863, 6.59], [3.613, 6.463, 8.726], [6.84, 4.365, 10.027], [3.654, 9.178, 9.303], [6.403, 2.534, 7.225], [3.994, 4.024, 9.939], [9.572, 3.53, 9.17], [5.626, 0.31, 6.588], [4.831, 7.99, 6.756], [9.764, 6.937, 5.641], [1.721, 1.093, 5.658], [5.879, 6.042, 3.05], [6.947, 6.592, 8.443], [7.373, 0.395, 2.869], [8.705, 2.186, 5.34], [8.495, 2.629, 2.593], [4.022, 7.822, 2.184], [9.921, 6.176, 8.468], [7.289, 4.205, 4.305], [6.924, 1.83, 0.545], [3.82, 3.359, 7.142], [9.785, 0.054, 6.454], [5.266, 3.527, 2.706], [1.985, 2.206, 0.802], [2.463, 3.482, 4.84], [0.323, 4.117, 6.855], [0.789, 7.809, 0.119], [0.771, 6.851, 3.352], [4.273, 1.009, 0.83], [6.665, 8.292, 2.035], [8.682, 8.451, 3.712], [4.254, 1.733, 5.39], [4.367, 1.416, 8.507]], "Sc": [[0.782, 5.265, 5.088], [5.395, 3.153, 0.836], [0.039, 1.973, 7.139], [7.706, 0.834, 6.49], [5.219, 7.761, 8.831], [2.057, 7.647, 1.798]], "Si": [[10.066, 7.822, 4.288], [3.517, 4.326, 5.845], [1.043, 9.796, 6.015], [4.651, 0.204, 9.612], [3.043, 5.346, 9.774], [5.464, 7.201, 2.016], [2.822, 1.866, 4.688], [7.985, 1.384, 1.725], [5.883, 8.987, 6.061], [2.71, 0.996, 1.576], [7.088, 5.943, 9.93], [9.625, 7.284, 9.715], [0.257, 4.635, 8.395], [7.234, 9.065, 3.31], [5.818, 4.585, 3.769], [8.6, 3.256, 4.103], [4.923, 1.929, 6.939]]}}, "structure_relaxed_by_dft": {"cubic_cell_side_angstrom": 10.208, "positions_angstrom": {"Mg": [[8.04, 10.094, 9.512], [7.553, 2.935, 8.882], [2.986, 7.332, 6.985], [1.662, 9.47, 9.233], [0.23, 2.005, 0.077], [2.799, 2.655, 9.045], [8.536, 7.434, 7.222]], "O": [[8.507, 6.476, 0.402], [1.798, 8.908, 7.127], [6.078, 9.643, 9.448], [1.764, 4.539, 9.009], [4.882, 4.701, 5.105], [5.728, 6.632, 0.465], [2.879, 1.276, 3.175], [9.936, 4.098, 4.045], [8.979, 8.5, 8.901], [2.035, 9.78, 1.235], [9.137, 0.72, 0.814], [2.576, 5.945, 0.948], [0.897, 9.044, 4.598], [2.619, 5.656, 6.048], [8.495, 1.334, 8.226], [1.238, 1.329, 8.64], [6.049, 8.955, 4.448], [7.434, 8.872, 6.572], [3.588, 6.457, 8.706], [6.857, 4.37, 10.056], [3.649, 9.159, 9.299], [6.395, 2.542, 7.213], [4.003, 4.039, 9.94], [9.577, 3.512, 9.136], [5.661, 0.309, 6.608], [4.854, 7.995, 6.766], [9.762, 6.924, 5.623], [1.767, 1.075, 5.65], [5.85, 6.051, 3.074], [6.941, 6.601, 8.465], [7.369, 0.395, 2.861], [8.653, 2.172, 5.308], [8.475, 2.65, 2.573], [4.016, 7.84, 2.212], [9.913, 6.171, 8.458], [7.308, 4.24, 4.313], [6.917, 1.838, 0.54], [3.801, 3.343, 7.138], [9.816, 0.1, 6.507], [5.293, 3.526, 2.721], [2.004, 2.218, 0.825], [2.501, 3.462, 4.806], [0.316, 4.119, 6.844], [0.8, 7.806, 0.103], [0.764, 6.877, 3.337], [4.271, 1.009, 0.802], [6.662, 8.283, 2.035], [8.661, 8.453, 3.731], [4.298, 1.724, 5.377], [4.338, 1.388, 8.484]], "Sc": [[0.762, 5.267, 5.063], [5.395, 3.166, 0.861], [0.014, 1.977, 7.228], [7.702, 0.855, 6.487], [5.193, 7.736, 8.834], [2.065, 7.648, 1.788]], "Si": [[10.054, 7.829, 4.282], [3.512, 4.312, 5.841], [1.048, 9.813, 6.011], [4.647, 0.184, 9.595], [3.037, 5.342, 9.773], [5.446, 7.205, 2.025], [2.856, 1.848, 4.676], [7.971, 1.387, 1.72], [5.907, 8.994, 6.071], [2.719, 0.984, 1.567], [7.091, 5.95, 9.95], [9.632, 7.28, 9.713], [0.262, 4.634, 8.381], [7.218, 9.064, 3.312], [5.827, 4.598, 3.792], [8.588, 3.256, 4.096], [4.921, 1.916, 6.937]]}}, "run_times": ["a learned potential's quench at 7 K/ps in LAMMPS, 4 melts to a run, 4 runs (398 to 401 atoms): 4,043 to 4,863 s each on 4 vCPUs (AMD EPYC).", "a learned potential's quench of 6 small cells in LAMMPS (80 atoms): 360 s on 4 vCPUs (AMD EPYC).", "r²SCAN relaxation, 6 runs (80 to 82 atoms): 22 to 75 s each on 16 vCPUs (AMD EPYC, Intel Xeon).", "r²SCAN single point, 6 runs (80 to 82 atoms): 11 to 32 s each on 16 vCPUs (AMD EPYC, Intel Xeon).", "HSE06 single point, 6 runs (80 to 82 atoms): 23 to 55 s each on 16 vCPUs (Intel Xeon)."]}